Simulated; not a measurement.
{"material": "R-3m RbPrSe₂(0001) on Pnma SrCaSn(001)", "family": "junctions of semiconductors and insulators", "design": {"substrate": "SrCaSn", "film": "RbPrSe2", "fit": 1}, "method": "One abrupt interface between two stoichiometric slabs in vacuum, at 0 K, with the film strained to the substrate. Indices are on the axes of each space group's standard setting. Each crystal was relaxed beforehand in r²SCAN+rVV10 in VASP. The learned potential PET-MAD ranked its faces and endings, and with D3 chose the arrangement, and but for magnetic metals and some other magnets set the film's thinning and inner displacements and each slab's far face, which DFT holds as they are. r²SCAN+rVV10 in our DFT code (PAW, 480 eV, dipole correction) relaxed up to 6 Å on each side of the interface, and the same atoms of each slab alone, for up to three pairs of endings. The values are those of the pair with the highest work of separation less the cost of its two cuts, which is the potential's less what the bare slabs gain in DFT. Band edges are those of the unstrained bulk crystals in HSE06, plus any spin–orbit shift from r²SCAN in VASP, lined up by the atoms' potentials in each slab's middle, and followed to the interface along any field there.", "check_against_measurements": {"summary": "The valence offsets were compared with published measurements on 103 pairs, whatever face was measured, and the conduction offsets on 40, many of them derived from measured gaps. They were 0.91 and 0.93 eV off (root mean square). Half of the valence offsets were within 0.38 eV, but 19 missed by over 1 eV, and the worst by 3.9 eV. Sorted afterwards, those with a face that is said to be made neutral by a partly filled plane, or with a warning of a field, did no better than predicting no change, and those with a gap of over 6 eV were about 1.2 eV off. The work and the dipole are unchecked. About a fifth of the library was added after this comparison: most of its magnets, ordered alloys and semimetals, every crystal of over 24 atoms, and those with Pr, Nd or a noble gas.", "properties": {"valence offset": {"bar": "missed, with a mean error in a change of 0.92 eV, against a bar of 0.35 and 1.76 for predicting no change", "least_change_taken_as_resolved": "0.95 eV"}, "conduction offset": {"bar": "missed, with a mean error in a change of 0.70 eV, against a bar of 0.35 and 1.42 for predicting no change", "least_change_taken_as_resolved": "0.95 eV"}}}, "warnings": ["The 4f electrons of Pr are held in the core, as for a trivalent atom, by pslibrary's PAW files with an added f projector that was set by agreement with VASP.", "In real RbPrSe₂, 4f levels can lie inside this gap, which may then be narrower, and neither code has them.", "Nothing tests how far the two crystals would react in time, or whether this interface could be grown. Other faces, endings or oxygen contents can give very different values."], "caution": "Some of these results are doubtful; see the notes after them.", "substrate": {"formula": "SrCaSn", "space_group": "Pnma", "lattice_lengths_A": [8.417, 5.141, 9.607], "face": "(001)", "cells_in_the_ending": 1, "outer_planes_before_relaxing": "Sr, Sn at 0.7 Å, Ca at 1.1 Å, Ca at 2.4 Å", "on_the_relaxed_bare_face": "each element's outermost atom lies at a depth of 0.0 Å for Sr, 0.7 Å for Sn and 0.9 Å for Ca", "hse06_gap_eV": 0.62, "r2scan_rvv10_gap_without_spin_orbit_coupling_eV": 0.57, "spin_orbit_coupling_included": true, "bare_ionisation_energy_eV": 2.74, "bare_electron_affinity_eV": 2.12}, "film": {"formula": "RbPrSe2", "space_group": "R-3m", "lattice_lengths_A": [4.378, 4.378, 23.768], "face": "(0001)", "cells_in_the_ending": 2, "outer_planes_before_relaxing": "Rb, Se₂ at 2.3 Å", "on_the_relaxed_bare_face": "each element's outermost atom lies at a depth of 0.0 Å for Rb, 2.0 Å for Se and 3.6 Å for Pr", "note": "The lattice lengths are the unstrained crystal's, and the bare levels the strained film's.", "hse06_gap_eV": 2.51, "r2scan_rvv10_gap_without_spin_orbit_coupling_eV": 2.19, "spin_orbit_coupling_included": true, "bare_ionisation_energy_eV": 2.2, "bare_electron_affinity_eV": -0.31}, "fit": "8 cells of RbPrSe₂(0001) on 3 of SrCaSn(001), with [1-210] along [100], in 129.8 Å² and 186 atoms; the film is strained by +1.7% and −3.9% in the plane and +1.0% along its normal", "values": {"valence_offset_eV": -2.52, "conduction_offset_eV": -0.62, "work_of_separation_J_per_m2": 0.58, "shortest_distance_across_A": 3.08, "interface_dipole_eV": -3.06, "alignment": "a broken gap (type III), with the lower conduction edge in RbPrSe₂ and the higher valence edge in SrCaSn"}, "standard_errors": {"valence_offset_eV": 0.2, "conduction_offset_eV": 0.2, "interface_dipole_eV": 0.2}, "definitions": {"valence_offset_eV": "The film's valence edge less the substrate's.", "conduction_offset_eV": "The film's conduction edge less the substrate's.", "work_of_separation_J_per_m2": "The energy to part the interface into two relaxed slabs, with the film still strained.", "shortest_distance_across_A": "The shortest distance between an atom of the substrate and one of the film.", "interface_dipole_eV": "How far joining raises the film's levels against the substrate's, from where a common vacuum level puts them.", "standard_errors": "Rough allowances for tied endings, a field in a slab, charge in r²SCAN's bands or a semimetal's gap on the k-mesh. They aren't statistical, and leave out the method's own error."}, "search": ["the learned potential PET-MAD, with D3's dispersion, relaxed 32 placings, and has a work of separation of 0.65 J/m² for this one", "SrCaSn ends, before relaxing and in one cell of its face, in Sr, Sn at 0.7 Å, Ca at 1.1 Å, Ca at 2.4 Å", "RbPrSe₂(0001) is made neutral by a partly filled outer plane, and ends, before relaxing and in 2 cells of its face, in Rb, Se₂ at 2.3 Å", "the potential has no spin, and was given La in place of Pr"], "other_endings": [], "bonding": "shortest distance across 3.08 Å (Se–Sr, the film's atom first); contacts within 1.17 times their covalent radii and 0.7 Å of both atoms' shortest: Se–Sr 6.2 per nm² at 3.08–3.40 Å, Rb–Sn 3.1 per nm² at 3.55–4.19 Å, Rb–Ca 6.2 per nm² at 3.58–4.32 Å, Rb–Sr 1.5 per nm² at 3.85–3.89 Å", "structure": {"cell_A": [[0.0, 8.417, 0.0], [-15.423, 0.0, 0.0], [0.0, 0.0, 61.44]], "symbols": "Sr Sn Ca Ca Sn Sr Sr Sn Ca Ca Sn Sr Sr Sn Ca Ca Sn Sr Sr Sn Ca Ca Sn Sr Sr Sn Ca Ca Sn Sr Sr Sn Ca Ca Sn Sr Sr Sn Ca Ca Sn Sr Sr Sn Ca Ca Sn Sr Sr Sn Ca Ca Sn Sr Sr Sn Ca Ca Sn Sr Sr Sn Ca Ca Sn Sr Sr Sn Ca Ca Sn Sr Sr Sn Ca Ca Sn Sr Sr Sn Ca Ca Sn Sr Sr Sn Ca Ca Sn Sr Rb Se Se Pr Pr Se Se Rb Rb Se Se Pr Pr Se Se Rb Rb Se Se Pr Pr Se Se Rb Rb Se Se Pr Pr Se Se Rb Rb Se Se Pr Pr Se Se Rb Rb Se Se Pr Pr Se Se Rb Rb Se Se Pr Pr Se Se Rb Rb Se Se Pr Pr Se Se Rb Rb Se Se Pr Pr Se Se Rb Rb Se Se Pr Pr Se Se Rb Rb Se Se Pr Pr Se Se Rb Rb Se Se Pr Pr Se Se Rb", "substrate_atoms": 90, "positions_from_the_learned_potential_A": [[-6.43, 3.98, 6.94], [-9.0, 2.07, 7.67], [-9.0, 7.35, 7.77], [-6.43, 1.18, 9.24], [-6.43, 6.39, 9.51], [-9.0, 4.06, 10.33], [-9.0, 8.27, 11.58], [-6.43, 2.22, 12.31], [-6.43, 5.46, 12.68], [-9.0, 2.95, 14.04], [-9.0, 6.2, 14.41], [-6.43, 0.18, 15.11], [-6.43, 4.39, 16.41], [-9.0, 1.99, 17.11], [-9.0, 7.16, 17.48], [-6.43, 1.25, 18.84], [-6.43, 6.43, 19.21], [-9.0, 4.03, 19.91], [-9.0, 8.24, 21.21], [-6.43, 2.22, 21.91], [-6.43, 5.46, 22.29], [-9.0, 2.95, 23.65], [-9.0, 6.2, 24.02], [-6.42, 0.16, 24.73], [-6.43, 4.45, 26.15], [-9.0, 2.02, 26.66], [-8.99, 7.15, 27.15], [-6.46, 1.3, 28.25], [-6.46, 6.61, 28.81], [-8.9, 5.47, 30.88], [-1.28, 3.98, 6.94], [-3.85, 2.07, 7.67], [-3.86, 7.35, 7.77], [-1.29, 1.18, 9.24], [-1.29, 6.39, 9.51], [-3.86, 4.06, 10.33], [-3.85, 8.27, 11.58], [-1.29, 2.22, 12.31], [-1.29, 5.46, 12.68], [-3.86, 2.95, 14.04], [-3.86, 6.2, 14.41], [-1.29, 0.18, 15.11], [-1.29, 4.39, 16.41], [-3.86, 1.99, 17.11], [-3.86, 7.16, 17.48], [-1.29, 1.25, 18.84], [-1.29, 6.43, 19.21], [-3.86, 4.03, 19.91], [-3.86, 8.24, 21.21], [-1.29, 2.22, 21.91], [-1.29, 5.46, 22.29], [-3.86, 2.95, 23.65], [-3.86, 6.2, 24.02], [-1.29, 0.14, 24.68], [-1.33, 4.41, 26.15], [-3.85, 2.03, 26.7], [-3.88, 7.14, 27.18], [-1.25, 1.1, 28.16], [-1.32, 6.54, 28.87], [-4.11, 5.49, 30.86], [-11.57, 3.98, 6.94], [-14.14, 2.07, 7.67], [-14.14, 7.35, 7.77], [-11.57, 1.18, 9.24], [-11.57, 6.39, 9.51], [-14.14, 4.06, 10.33], [-14.14, 8.27, 11.58], [-11.57, 2.22, 12.31], [-11.57, 5.46, 12.68], [-14.14, 2.95, 14.04], [-14.14, 6.2, 14.41], [-11.57, 0.18, 15.11], [-11.57, 4.39, 16.41], [-14.14, 1.99, 17.11], [-14.14, 7.16, 17.48], [-11.57, 1.25, 18.84], [-11.57, 6.43, 19.21], [-14.14, 4.03, 19.91], [-14.14, 8.24, 21.21], [-11.57, 2.22, 21.91], [-11.57, 5.46, 22.29], [-14.14, 2.95, 23.65], [-14.14, 6.2, 24.02], [-11.57, 0.13, 24.68], [-11.52, 4.41, 26.13], [-14.14, 2.02, 26.7], [-14.14, 7.03, 27.13], [-11.57, 1.12, 28.15], [-11.53, 6.52, 28.83], [-14.06, 7.44, 30.84], [-1.65, 5.38, 54.5], [-0.32, 7.47, 52.43], [-4.18, 5.36, 52.46], [-2.87, 3.24, 50.79], [-2.85, 7.48, 50.78], [-1.53, 5.36, 49.13], [-1.53, 1.15, 49.13], [-4.12, 5.36, 46.77], [-0.27, 7.46, 46.77], [-2.86, 7.46, 44.42], [-2.86, 3.25, 44.42], [-1.56, 1.15, 42.77], [-1.56, 5.36, 42.77], [-4.1, 5.36, 41.13], [-0.25, 7.46, 41.13], [-2.84, 3.25, 38.77], [-2.84, 7.46, 38.77], [-1.46, 5.37, 36.41], [-1.49, 1.17, 36.38], [-0.21, 7.48, 34.72], [-4.06, 5.36, 34.87], [-2.83, 3.31, 33.01], [-2.76, 7.37, 33.11], [-0.57, 3.62, 30.7], [-5.51, 7.48, 54.5], [-4.18, 1.16, 52.43], [-8.03, 7.46, 52.46], [-6.73, 5.34, 50.79], [-6.71, 1.17, 50.78], [-5.39, 7.46, 49.13], [-5.39, 3.25, 49.13], [-7.98, 7.46, 46.77], [-4.12, 1.15, 46.77], [-6.72, 1.15, 44.42], [-6.72, 5.36, 44.42], [-5.41, 3.25, 42.77], [-5.41, 7.46, 42.77], [-7.96, 7.46, 41.13], [-4.1, 1.15, 41.13], [-6.7, 5.36, 38.77], [-6.7, 1.15, 38.77], [-5.37, 7.48, 36.45], [-5.37, 3.23, 36.45], [-4.06, 1.15, 34.77], [-7.86, 7.47, 34.74], [-6.52, 5.36, 33.0], [-6.52, 1.15, 33.06], [-3.96, 0.92, 30.81], [-9.36, 1.17, 54.5], [-8.03, 3.26, 52.43], [-11.89, 1.15, 52.46], [-10.58, 7.45, 50.79], [-10.56, 3.27, 50.78], [-9.24, 1.15, 49.13], [-9.24, 5.36, 49.13], [-11.84, 1.15, 46.77], [-7.98, 3.25, 46.77], [-10.57, 3.25, 44.42], [-10.57, 7.46, 44.42], [-9.27, 5.36, 42.77], [-9.27, 1.15, 42.77], [-11.81, 1.15, 41.13], [-7.96, 3.25, 41.13], [-10.55, 7.46, 38.77], [-10.55, 3.25, 38.77], [-9.25, 1.17, 36.33], [-9.2, 5.35, 36.38], [-7.84, 3.25, 34.72], [-11.71, 1.16, 34.61], [-10.38, 7.39, 33.0], [-10.3, 3.31, 32.9], [-8.97, 0.95, 30.85], [-13.22, 3.27, 54.5], [-11.89, 5.37, 52.43], [-0.32, 3.25, 52.46], [-14.44, 1.13, 50.79], [-14.42, 5.37, 50.78], [-13.1, 3.25, 49.13], [-13.1, 7.46, 49.13], [-0.27, 3.25, 46.77], [-11.84, 5.36, 46.77], [-14.43, 5.36, 44.42], [-14.43, 1.15, 44.42], [-13.12, 7.46, 42.77], [-13.12, 3.25, 42.77], [-0.25, 3.25, 41.13], [-11.81, 5.36, 41.13], [-14.41, 1.15, 38.77], [-14.41, 5.36, 38.77], [-13.06, 3.23, 36.31], [-13.05, 7.5, 36.3], [-11.69, 5.36, 34.73], [-0.21, 3.26, 34.74], [-14.32, 1.23, 32.91], [-14.28, 5.37, 33.04], [-12.66, 3.61, 30.68]], "relaxed_positions_A": [[-6.43, 3.98, 6.94], [-9.0, 2.07, 7.67], [-9.0, 7.35, 7.77], [-6.43, 1.18, 9.24], [-6.43, 6.39, 9.51], [-9.0, 4.06, 10.33], [-9.0, 8.27, 11.58], [-6.43, 2.22, 12.31], [-6.43, 5.46, 12.68], [-9.0, 2.95, 14.04], [-9.0, 6.2, 14.41], [-6.43, 0.18, 15.11], [-6.43, 4.39, 16.41], [-9.0, 1.99, 17.11], [-9.0, 7.16, 17.48], [-6.43, 1.25, 18.84], [-6.43, 6.43, 19.21], [-9.0, 4.03, 19.91], [-9.0, 8.24, 21.21], [-6.43, 2.22, 21.91], [-6.43, 5.46, 22.29], [-9.0, 2.95, 23.65], [-9.0, 6.2, 24.02], [-6.43, 0.15, 24.68], [-6.43, 4.45, 26.14], [-9.02, 2.0, 26.65], [-8.99, 7.15, 27.14], [-6.45, 1.32, 28.19], [-6.46, 6.66, 28.86], [-8.92, 5.5, 30.85], [-1.28, 3.98, 6.94], [-3.85, 2.07, 7.67], [-3.86, 7.35, 7.77], [-1.29, 1.18, 9.24], [-1.29, 6.39, 9.51], [-3.86, 4.06, 10.33], [-3.85, 8.27, 11.58], [-1.29, 2.22, 12.31], [-1.29, 5.46, 12.68], [-3.86, 2.95, 14.04], [-3.86, 6.2, 14.41], [-1.29, 0.18, 15.11], [-1.29, 4.39, 16.41], [-3.86, 1.99, 17.11], [-3.86, 7.16, 17.48], [-1.29, 1.25, 18.84], [-1.29, 6.43, 19.21], [-3.86, 4.03, 19.91], [-3.86, 8.24, 21.21], [-1.29, 2.22, 21.91], [-1.29, 5.46, 22.29], [-3.86, 2.95, 23.65], [-3.86, 6.2, 24.02], [-1.29, 0.14, 24.64], [-1.34, 4.41, 26.13], [-3.85, 2.02, 26.69], [-3.88, 7.16, 27.16], [-1.26, 1.1, 28.12], [-1.33, 6.55, 28.91], [-4.07, 5.51, 30.81], [-11.57, 3.98, 6.94], [-14.14, 2.07, 7.67], [-14.14, 7.35, 7.77], [-11.57, 1.18, 9.24], [-11.57, 6.39, 9.51], [-14.14, 4.06, 10.33], [-14.14, 8.27, 11.58], [-11.57, 2.22, 12.31], [-11.57, 5.46, 12.68], [-14.14, 2.95, 14.04], [-14.14, 6.2, 14.41], [-11.57, 0.18, 15.11], [-11.57, 4.39, 16.41], [-14.14, 1.99, 17.11], [-14.14, 7.16, 17.48], [-11.57, 1.25, 18.84], [-11.57, 6.43, 19.21], [-14.14, 4.03, 19.91], [-14.14, 8.24, 21.21], [-11.57, 2.22, 21.91], [-11.57, 5.46, 22.29], [-14.14, 2.95, 23.65], [-14.14, 6.2, 24.02], [-11.57, 0.14, 24.64], [-11.52, 4.41, 26.12], [-14.14, 2.0, 26.7], [-14.15, 7.04, 27.13], [-11.58, 1.11, 28.13], [-11.53, 6.53, 28.87], [-14.08, 7.45, 30.82], [-1.64, 5.38, 54.46], [-0.31, 7.48, 52.39], [-4.16, 5.36, 52.42], [-2.85, 3.24, 50.75], [-2.84, 7.48, 50.74], [-1.52, 5.36, 49.09], [-1.52, 1.15, 49.09], [-4.11, 5.36, 46.73], [-0.25, 7.47, 46.73], [-2.85, 7.47, 44.38], [-2.85, 3.26, 44.38], [-1.54, 1.15, 42.73], [-1.54, 5.36, 42.73], [-4.09, 5.36, 41.09], [-0.23, 7.46, 41.09], [-2.82, 3.26, 38.73], [-2.82, 7.47, 38.73], [-1.46, 5.37, 36.38], [-1.47, 1.17, 36.36], [-0.21, 7.48, 34.71], [-4.05, 5.36, 34.84], [-2.8, 3.3, 33.06], [-2.76, 7.4, 33.14], [-0.56, 3.55, 30.63], [-5.49, 7.48, 54.46], [-4.16, 1.16, 52.39], [-8.02, 7.46, 52.42], [-6.71, 5.34, 50.75], [-6.69, 1.17, 50.74], [-5.37, 7.46, 49.09], [-5.37, 3.26, 49.09], [-7.96, 7.47, 46.73], [-4.11, 1.15, 46.73], [-6.7, 1.15, 44.38], [-6.7, 5.36, 44.38], [-5.39, 3.26, 42.73], [-5.39, 7.47, 42.73], [-7.94, 7.46, 41.09], [-4.09, 1.15, 41.09], [-6.68, 5.36, 38.73], [-6.68, 1.15, 38.73], [-5.36, 7.47, 36.43], [-5.35, 3.24, 36.43], [-4.05, 1.14, 34.77], [-7.85, 7.47, 34.73], [-6.51, 5.36, 33.05], [-6.51, 1.15, 33.13], [-4.0, 0.95, 30.79], [-9.35, 1.17, 54.46], [-8.02, 3.27, 52.39], [-11.87, 1.15, 52.42], [-10.56, 7.45, 50.75], [-10.55, 3.27, 50.74], [-9.23, 1.15, 49.09], [-9.23, 5.36, 49.09], [-11.82, 1.15, 46.73], [-7.96, 3.26, 46.73], [-10.56, 3.26, 44.38], [-10.56, 7.47, 44.38], [-9.25, 5.36, 42.73], [-9.25, 1.15, 42.73], [-11.8, 1.15, 41.09], [-7.94, 3.26, 41.09], [-10.53, 7.47, 38.73], [-10.53, 3.26, 38.73], [-9.22, 1.16, 36.33], [-9.19, 5.35, 36.37], [-7.83, 3.25, 34.72], [-11.69, 1.15, 34.63], [-10.36, 7.41, 33.06], [-10.3, 3.31, 32.98], [-8.95, 0.97, 30.84], [-13.2, 3.28, 54.46], [-11.87, 5.37, 52.39], [-0.31, 3.26, 52.42], [-14.42, 1.14, 50.75], [-14.4, 5.38, 50.74], [-13.08, 3.26, 49.09], [-13.08, 7.46, 49.09], [-0.25, 3.26, 46.73], [-11.82, 5.36, 46.73], [-14.41, 5.36, 44.38], [-14.41, 1.15, 44.38], [-13.11, 7.47, 42.73], [-13.11, 3.26, 42.73], [-0.23, 3.26, 41.09], [-11.8, 5.36, 41.09], [-14.39, 1.15, 38.73], [-14.39, 5.36, 38.73], [-13.04, 3.23, 36.3], [-13.05, 7.49, 36.29], [-11.69, 5.37, 34.72], [-0.18, 3.27, 34.73], [-14.29, 1.21, 32.98], [-14.27, 5.36, 33.07], [-12.65, 3.56, 30.66]], "largest_force_eV_per_A": 0.05}, "notes_on_the_results": {"warnings": ["The slab of RbPrSe₂ carries a field, by which its levels are put 0.62 eV lower at the interface than in its middle. The values are less sure for that.", "RbPrSe₂'s bare levels, and so the dipole, are those of its partly filled plane, and may be far from a real surface's. So may the line-up, where the crystals hardly bond.", "In r²SCAN's narrower gaps the two crystals' bands overlap, so charge that passes between them may make the offsets too small.", "The joined cell has rearranged, moving an atom of Sr in SrCaSn by 3.7 Å and an atom of Rb in RbPrSe₂ by 2.4 Å, and another search could end elsewhere."]}, "run_times": ["structure search with the learned potential PET-MAD and D3 (186 atoms): 220 s on 16 vCPUs (AMD EPYC).", "r²SCAN+rVV10 potentials and edges of a bulk crystal in our DFT code, 2 runs (4 to 12 atoms): 6 to 11 s each on 16 vCPUs (AMD EPYC).", "HSE06 band edges of a bulk crystal in our DFT code (12 atoms): 14 s on 16 vCPUs (AMD EPYC).", "HSE06 band edges of a bulk crystal in our DFT code (4 atoms): 21 s on 16 vCPUs (AMD EPYC).", "r²SCAN+rVV10 relaxation of a slab in our DFT code (186 atoms): 4,539 s on 60 vCPUs (Intel Xeon).", "r²SCAN+rVV10 single point of a slab in our DFT code (186 atoms): 3,008 s on 60 vCPUs (Intel Xeon).", "r²SCAN+rVV10 relaxation of a slab in our DFT code, 2 runs (90 to 96 atoms): 143 to 245 s each on 16 vCPUs (AMD EPYC, Intel Xeon).", "r²SCAN+rVV10 single point of a slab in our DFT code, 2 runs (90 to 96 atoms): 122 to 260 s each on 16 vCPUs (Intel Xeon).", "r²SCAN+rVV10 relaxation of a slab in our DFT code, with no result as it stopped with an error, 2 runs: 343 to 544 s each on 16 vCPUs (AMD EPYC, Intel Xeon)."]}